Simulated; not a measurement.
{"material": "Fm-3m PaN(100) on Fm-3m LaN(100)", "family": "metals on semiconductors and insulators", "design": {"substrate": "LaN", "film": "PaN", "fit": 1}, "method": "One abrupt interface between two stoichiometric slabs in vacuum, at 0 K, with the film strained to the substrate. Indices are on the axes of each space group's standard setting. Each crystal was relaxed beforehand in r²SCAN+rVV10 in VASP. The learned potential PET-MAD ranked its faces and endings, and with D3 chose the arrangement, and but for magnetic metals and some other magnets set the film's thinning and inner displacements and each slab's far face, which DFT holds as they are. r²SCAN+rVV10 in our DFT code (PAW, 480 eV, dipole correction) relaxed up to 6 Å on each side of the interface, and the same atoms of each slab alone, for up to three pairs of endings. The values are those of the pair with the highest work of separation less the cost of its two cuts, which is the potential's less what the bare slabs gain in DFT. Band edges are those of the unstrained bulk crystals in HSE06, plus any spin–orbit shift from r²SCAN in VASP, lined up by the atoms' potentials in each slab's middle, and followed to the interface along any field there.", "check_against_measurements": {"summary": "The barriers were compared with published measurements on 249 pairs, whatever face was measured and with a pair's two barriers related by its measured gap, and were 0.45 eV off for electrons and 0.53 for holes (root mean square), with the largest misses on wide gaps. Their differences between two substrates under one metal beat predicting none, though for electrons only narrowly without the gaps of over 5 eV, but those between two metals on one substrate didn't: they were 0.44 eV off against 0.38, though 70% of those measured at 0.2 eV or more had the right sign. The works were compared with those of 62 pairs, mostly from liquid drops on ceramics or glass and then raised by 28% (the median by which the solid metals' calculated surface energies exceed their liquids' measured surface tensions), and were 0.76 J/m² too high on average, most of all on nitrides, SiC and diamond, and their differences were worse than predicting none (1.04 against 0.54 J/m²). The dipole is unchecked. Where two metals' barriers were calculated to differ by 0.65 eV or more, the measured difference was typically a third of that, so a ranking of metals is the calculation's, and may not hold in real contacts. The 25 electron barriers that were calculated at 0.6 eV or less, with 1.5 eV or more for holes, were 0.5 eV too low on average. About a fifth of the library was added after this comparison: most of its magnets, ordered alloys and semimetals, every crystal of over 24 atoms, and those with Pr, Nd or a noble gas. Eleven electron barriers with those metals, seven of them Cr's, were then 0.77 eV off, or 0.43 without Cr on BN, which was 2.2 eV too low. Three more were stopped unfinished.", "properties": {"electron barrier": {"bar": "missed, with an error in a change of substrate of 0.63 eV, against a bar of 0.40 and 1.31 for predicting no change", "least_change_taken_as_resolved": "0.65 eV"}, "hole barrier": {"bar": "missed, with an error in a change of substrate of 0.80 eV, against a bar of 0.40 and 1.71 for predicting no change", "least_change_taken_as_resolved": "0.8 eV"}}, "failed": {"a barrier's change between two metals on one substrate": "an error of 0.44 eV, against a bar of 0.40 and 0.38 for predicting no change", "work of separation": "an error in a change of 1.04 J/m², against a bar of 0.45 and 0.54 for predicting no change"}}, "known_limit": "Against measurements of liquid metals on crystals with a gap, this method's works of separation did worse than predicting no change. They are those of ideal, clean faces, and can be many times the measured ones, above all on diamond, SiC and nitrides. Our DFT code often warns that a k-mesh, which is shifted off Γ, lacks the crystal's symmetry. For 107 bulk crystals with that warning, the HSE06 gaps were within 0.1 eV of VASP's. Its effect on the slabs is untested.", "warnings": ["Nothing tests how far the two crystals would react in time, or whether this interface could be grown. Other faces, endings or oxygen contents can give very different values."], "caution": "Some of these results are doubtful; see the notes after them.", "substrate": {"formula": "LaN", "space_group": "Fm-3m", "lattice_lengths_A": [5.29, 5.29, 5.29], "face": "(100)", "cells_in_the_ending": 1, "outer_planes_before_relaxing": "LaN, LaN at 2.6 Å", "on_the_relaxed_bare_face": "each element's outermost atom lies at a depth of 0.0 Å for La and 0.2 Å for N", "hse06_gap_eV": 0.64, "r2scan_rvv10_gap_without_spin_orbit_coupling_eV": 0.13, "spin_orbit_coupling_included": true, "bare_ionisation_energy_eV": 3.46, "bare_electron_affinity_eV": 2.82}, "film": {"formula": "PaN", "space_group": "Fm-3m", "lattice_lengths_A": [4.935, 4.935, 4.935], "face": "(100)", "cells_in_the_ending": 1, "outer_planes_before_relaxing": "PaN, PaN at 2.5 Å", "on_the_relaxed_bare_face": "each element's outermost atom lies at a depth of 0.0 Å for N and 0.1 Å for Pa", "note": "The lattice lengths are the unstrained crystal's, and the bare levels the strained film's.", "bare_work_function_eV": 3.06}, "fit": "5 cells of PaN(100) on 4 of LaN(100), with [031] along [011], in 56.0 Å² and 122 atoms; the film is strained by −4.1% and −4.1% in the plane and +3.8% along its normal", "values": {"electron_barrier_eV": -0.8, "hole_barrier_eV": 1.44, "work_of_separation_J_per_m2": 1.68, "shortest_distance_across_A": 2.15, "interface_dipole_eV": 1.04}, "standard_errors": {"electron_barrier_eV": 0.8, "hole_barrier_eV": 0.8, "interface_dipole_eV": 0.8}, "definitions": {"electron_barrier_eV": "The substrate's conduction edge less the Fermi level.", "hole_barrier_eV": "The Fermi level less the substrate's valence edge.", "work_of_separation_J_per_m2": "The energy to part the interface into two relaxed slabs, with the film still strained.", "shortest_distance_across_A": "The shortest distance between an atom of the substrate and one of the film.", "interface_dipole_eV": "How far joining raises the film's levels against the substrate's, from where a common vacuum level puts them.", "standard_errors": "Rough allowances for tied endings, a field in a slab, charge in r²SCAN's bands or a semimetal's gap on the k-mesh. They aren't statistical, and leave out the method's own error."}, "search": ["the learned potential PET-MAD, with D3's dispersion, relaxed 32 placings, and has a work of separation of 2.14 J/m² for this one", "LaN ends, before relaxing and in one cell of its face, in LaN, LaN at 2.6 Å", "PaN ends, before relaxing and in one cell of its face, in PaN, PaN at 2.5 Å"], "other_endings": [], "bonding": "shortest distance across 2.15 Å (Pa–N, the film's atom first); contacts within 1.17 times their covalent radii and 0.7 Å of both atoms' shortest: Pa–N 7.1 per nm² at 2.15–2.31 Å, N–La 7.1 per nm² at 2.91–3.03 Å", "structure": {"cell_A": [[7.481, 0.0, 0.0], [0.0, 7.481, 0.0], [0.0, 0.0, 48.0]], "symbols": "La N La N La N La N La N La N La N La N La N La N La N La N La N La N La N La N La N La N La N La N La N La N La N La N La N La N La N La N La N La N La N La N La N La N La N La N Pa N Pa N Pa N Pa N Pa N Pa N Pa N Pa N Pa N Pa N Pa N Pa N Pa N Pa N Pa N Pa N Pa N Pa N Pa N Pa N Pa N Pa N Pa N Pa N Pa N", "substrate_atoms": 72, "positions_from_the_learned_potential_A": [[0.0, 0.0, 6.95], [1.86, 1.86, 7.05], [1.87, 1.87, 9.48], [7.48, 0.0, 9.4], [0.0, 0.0, 12.08], [1.87, 1.87, 12.08], [1.87, 1.87, 14.72], [0.0, 0.0, 14.72], [0.0, 0.0, 17.37], [1.87, 1.87, 17.37], [1.87, 1.87, 20.01], [0.0, -0.0, 20.01], [0.0, 0.0, 22.66], [1.87, 1.87, 22.66], [1.87, 1.88, 25.04], [0.09, 0.07, 25.29], [0.41, 0.67, 27.8], [1.22, 3.04, 28.63], [0.0, 3.74, 6.95], [1.86, 5.6, 7.05], [1.87, 5.61, 9.48], [7.48, 3.74, 9.4], [0.0, 3.74, 12.08], [1.87, 5.61, 12.08], [1.87, 5.61, 14.72], [-0.0, 3.74, 14.72], [-0.0, 3.74, 17.37], [1.87, 5.61, 17.37], [1.87, 5.61, 20.01], [0.0, 3.74, 20.01], [-0.0, 3.74, 22.66], [1.87, 5.61, 22.66], [1.87, 5.62, 25.17], [7.44, 3.81, 25.3], [6.81, 4.08, 27.78], [6.93, 6.28, 28.66], [3.74, 0.0, 6.95], [5.6, 1.86, 7.05], [5.61, 1.87, 9.48], [3.74, 0.0, 9.4], [3.74, 0.0, 12.08], [5.61, 1.87, 12.08], [5.61, 1.87, 14.72], [3.74, -0.0, 14.72], [3.74, -0.0, 17.37], [5.61, 1.87, 17.37], [5.61, 1.87, 20.01], [3.74, -0.0, 20.01], [3.74, -0.0, 22.66], [5.61, 1.87, 22.66], [5.62, 1.84, 25.11], [3.81, 7.46, 25.4], [4.45, 7.07, 27.88], [5.67, 1.81, 28.36], [3.74, 3.74, 6.95], [5.6, 5.6, 7.05], [5.61, 5.61, 9.48], [3.74, 3.74, 9.4], [3.74, 3.74, 12.08], [5.61, 5.61, 12.08], [5.61, 5.61, 14.72], [3.74, 3.74, 14.72], [3.74, 3.74, 17.37], [5.61, 5.61, 17.37], [5.61, 5.61, 20.01], [3.74, 3.74, 20.01], [3.74, 3.74, 22.66], [5.61, 5.61, 22.66], [5.59, 5.6, 25.04], [3.73, 3.69, 25.28], [3.43, 3.0, 27.74], [4.32, 4.85, 28.67], [4.15, 4.77, 41.01], [3.39, 2.53, 41.05], [3.4, 2.52, 38.51], [4.15, 4.77, 38.63], [4.15, 4.76, 35.98], [3.4, 2.52, 35.98], [3.41, 2.53, 33.39], [4.16, 4.78, 33.47], [4.15, 4.81, 30.76], [3.44, 2.53, 30.91], [5.65, 1.77, 41.01], [4.89, 7.01, 41.05], [4.9, 7.01, 38.51], [5.64, 1.77, 38.63], [5.65, 1.77, 35.98], [4.9, 7.01, 35.98], [4.91, 7.02, 33.39], [5.64, 1.79, 33.37], [5.64, 1.79, 30.57], [4.83, 7.09, 30.92], [1.16, 3.27, 41.01], [0.4, 1.03, 41.05], [0.41, 1.02, 38.51], [1.15, 3.27, 38.63], [1.16, 3.26, 35.98], [0.41, 1.02, 35.98], [0.39, 1.02, 33.38], [1.15, 3.26, 33.45], [1.2, 3.24, 30.72], [0.38, 1.0, 30.89], [2.65, 0.28, 41.01], [1.89, 5.52, 41.05], [1.91, 5.51, 38.51], [2.65, 0.28, 38.63], [2.65, 0.27, 35.98], [1.91, 5.51, 35.98], [1.9, 5.5, 33.43], [2.64, 0.28, 33.43], [2.61, 0.3, 30.95], [1.89, 5.54, 31.05], [7.14, 6.26, 41.01], [6.38, 4.02, 41.05], [6.39, 4.01, 38.51], [7.14, 6.26, 38.63], [7.14, 6.26, 35.98], [6.4, 4.01, 35.98], [6.4, 4.0, 33.37], [7.13, 6.25, 33.46], [7.11, 6.24, 30.74], [6.41, 3.98, 30.93]], "relaxed_positions_A": [[0.0, 0.0, 6.95], [1.86, 1.86, 7.05], [1.87, 1.87, 9.48], [7.48, 0.0, 9.4], [0.0, 0.0, 12.08], [1.87, 1.87, 12.08], [1.87, 1.87, 14.72], [0.0, 0.0, 14.72], [0.0, 0.0, 17.37], [1.87, 1.87, 17.37], [1.87, 1.87, 20.01], [0.0, 0.0, 20.01], [0.0, 0.0, 22.66], [1.87, 1.87, 22.66], [1.87, 1.89, 25.08], [0.15, 0.09, 25.29], [0.39, 0.69, 27.9], [1.23, 3.02, 28.68], [0.0, 3.74, 6.95], [1.86, 5.6, 7.05], [1.87, 5.61, 9.48], [7.48, 3.74, 9.4], [0.0, 3.74, 12.08], [1.87, 5.61, 12.08], [1.87, 5.61, 14.72], [0.0, 3.74, 14.72], [0.0, 3.74, 17.37], [1.87, 5.61, 17.37], [1.87, 5.61, 20.01], [0.0, 3.74, 20.01], [0.0, 3.74, 22.66], [1.87, 5.61, 22.66], [1.84, 5.62, 25.23], [7.43, 3.84, 25.31], [6.78, 4.08, 27.92], [7.01, 6.27, 28.72], [3.74, 0.0, 6.95], [5.6, 1.86, 7.05], [5.61, 1.87, 9.48], [3.74, 0.0, 9.4], [3.74, 0.0, 12.08], [5.61, 1.87, 12.08], [5.61, 1.87, 14.72], [3.74, 0.0, 14.72], [3.74, 0.0, 17.37], [5.61, 1.87, 17.37], [5.61, 1.87, 20.01], [3.74, 0.0, 20.01], [3.74, 0.0, 22.66], [5.61, 1.87, 22.66], [5.61, 1.84, 25.17], [3.8, 7.5, 25.44], [4.5, 7.07, 27.96], [5.67, 1.78, 28.4], [3.74, 3.74, 6.95], [5.6, 5.6, 7.05], [5.61, 5.61, 9.48], [3.74, 3.74, 9.4], [3.74, 3.74, 12.08], [5.61, 5.61, 12.08], [5.61, 5.61, 14.72], [3.74, 3.74, 14.72], [3.74, 3.74, 17.37], [5.61, 5.61, 17.37], [5.61, 5.61, 20.01], [3.74, 3.74, 20.01], [3.74, 3.74, 22.66], [5.61, 5.61, 22.66], [5.58, 5.58, 25.1], [3.76, 3.72, 25.28], [3.44, 2.96, 27.86], [4.32, 4.85, 28.69], [4.16, 4.77, 41.01], [3.4, 2.53, 41.05], [3.41, 2.52, 38.51], [4.16, 4.77, 38.63], [4.16, 4.76, 35.98], [3.42, 2.52, 35.98], [3.42, 2.52, 33.44], [4.17, 4.76, 33.48], [4.17, 4.8, 30.85], [3.46, 2.53, 30.86], [5.66, 1.77, 41.01], [4.9, 7.01, 41.05], [4.91, 7.01, 38.51], [5.66, 1.78, 38.63], [5.66, 1.77, 35.98], [4.91, 7.01, 35.98], [4.91, 7.01, 33.45], [5.66, 1.78, 33.4], [5.65, 1.78, 30.71], [4.84, 7.07, 30.86], [1.17, 3.27, 41.01], [0.41, 1.03, 41.05], [0.42, 1.02, 38.51], [1.17, 3.27, 38.63], [1.17, 3.27, 35.98], [0.42, 1.02, 35.98], [0.41, 1.02, 33.44], [1.17, 3.27, 33.47], [1.21, 3.24, 30.83], [0.39, 1.0, 30.87], [2.67, 0.28, 41.01], [1.91, 5.52, 41.05], [1.92, 5.51, 38.51], [2.66, 0.28, 38.63], [2.67, 0.27, 35.98], [1.92, 5.51, 35.98], [1.92, 5.51, 33.48], [2.66, 0.27, 33.49], [2.63, 0.28, 30.98], [1.92, 5.53, 31.06], [7.15, 6.26, 41.01], [6.39, 4.02, 41.05], [6.41, 4.01, 38.51], [7.15, 6.26, 38.63], [7.15, 6.26, 35.98], [6.41, 4.01, 35.98], [6.41, 4.01, 33.44], [7.15, 6.25, 33.49], [7.14, 6.25, 30.87], [6.45, 3.98, 30.86]], "largest_force_eV_per_A": 0.077}, "notes_on_the_results": {"warnings": ["The Fermi level has reached r²SCAN's own conduction band, whose carriers hold it back, so the barriers are less sure. The edges are read just behind the relaxed atoms.", "A negative barrier's size isn't reliable, since the edges were corrected after the charge had settled, and the k-mesh misses the band's extremum. It means that there is little or no barrier, and that the other is about the gap.", "The joined cell has rearranged, moving an atom of N in LaN by 2.6 Å, and another search could end elsewhere."]}, "run_times": ["structure search with the learned potential PET-MAD and D3 (122 atoms): 157 s on 16 vCPUs (AMD EPYC).", "r²SCAN+rVV10 potentials and edges of a bulk crystal in our DFT code (2 atoms): 3 s on 16 vCPUs (AMD EPYC).", "HSE06 band edges of a bulk crystal in our DFT code (2 atoms): 4 s on 16 vCPUs (AMD EPYC).", "r²SCAN+rVV10 relaxation of a slab in our DFT code, 3 runs (50 to 122 atoms): 680 to 4,780 s each on 16 vCPUs (Intel Xeon).", "r²SCAN+rVV10 single point of a slab in our DFT code, 2 runs (50 to 122 atoms): 267 to 2,132 s each on 16 vCPUs (Intel Xeon).", "r²SCAN+rVV10 relaxation of a slab in our DFT code (72 atoms): 219 s on 16 vCPUs (Intel Xeon).", "r²SCAN+rVV10 single point of a slab in our DFT code (72 atoms): 139 s on 16 vCPUs (Intel Xeon)."]}